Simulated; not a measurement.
{"series": "Selective deposition: TiI₄ [titanium tetraiodide] on a layer of SiMe₃(NMe₂) [(dimethylamino)trimethylsilane] on each surface", "what_changes": "the surface", "about": "These values are gathered from the members' own records, and the series may have further members that aren't given here. A pair of members is compared in the methods that have both. The methods disagree on it if two put it in opposite orders, each by more than any stated margin, and it's otherwise too close to tell if one is within that margin. Signs are counted likewise. A percentage is null where the mean size is within the margin. Agreement between methods doesn't show that they're right.", "quantities": [{"quantity": "the whole precursor's adsorption energy on the full layer, in eV", "methods_and_checks": ["Plane-wave PAW DFT on slabs in the DFT code. Learned potentials proposed the structures, r²SCAN+rVV10 converged them, and any other method is a single point on those. Energies have no zero-point terms. Each member has the fastest of its searched reactions, by transition-state theory at 250 °C and 10 Pa, so the sort can change along the series. A product can fall back until its by-product leaves, or until a further step uses it up, which is assumed to take a second. An H atom that splits off an arriving molecule on a metal is assumed not to return. The layer is one packing in a small periodic cell, on an ideal slab, and a missing molecule repeats in every cell. A real layer has a range of gaps, and boundaries and dirt, and can spread aside to make room. A co-reactant can also change it, as by hydrolysing a silane's remaining ligands. So these numbers don't say whether a real film grows. No barrier in a layer has been checked against a measurement. Forty cases on layers were searched again, from another seed and with twice the effort. In r²SCAN+rVV10, 76 bound states moved by 0.06 eV on average (5% of the binding), and three were lower by 0.2 to 0.9 eV. 126 reactions' tops moved by 0.15 eV (13% of their mean distance from the gas's level): 12 were lower by 0.2 to 1.3 eV, and 14 higher by 0.2 to 1.0. So the fastest rate at 250 °C moved over a hundredfold on 17 of 75 faces. Both searches share their potentials and their rules for sites, and can miss the same path. These are calculated steps on ideal slabs, and no forecast of whether or where a film grows, even where the methods agree. A rule that we built on such steps called 22 of 50 published cases of selective deposition rightly (44%), where always saying “no selectivity” gets 25."], "members": [{"member": "amorphous SiO₂ with 4.1 OH per nm²", "r²SCAN+rVV10": -0.47, "rev-vdW-DF2": -0.42, "optB88-vdW": -0.64, "HSE06-D3(BJ)": -0.7, "ωB97M-V": -0.56}, {"member": "methylated amorphous SiO₂ (a model of SiOCH), with 2.8 Si–CH₃ and 1.4 OH per nm²", "r²SCAN+rVV10": -0.6, "rev-vdW-DF2": -0.56, "optB88-vdW": -0.83, "HSE06-D3(BJ)": -0.96, "ωB97M-V": -0.72}]}, {"quantity": "the energy of the fastest reaction's top on the full layer, from the reactants, in eV", "methods_and_checks": ["Plane-wave PAW DFT on slabs in the DFT code. Learned potentials proposed the structures, r²SCAN+rVV10 converged them, and any other method is a single point on those. Energies have no zero-point terms. Each member has the fastest of its searched reactions, by transition-state theory at 250 °C and 10 Pa, so the sort can change along the series. A product can fall back until its by-product leaves, or until a further step uses it up, which is assumed to take a second. An H atom that splits off an arriving molecule on a metal is assumed not to return. The layer is one packing in a small periodic cell, on an ideal slab, and a missing molecule repeats in every cell. A real layer has a range of gaps, and boundaries and dirt, and can spread aside to make room. A co-reactant can also change it, as by hydrolysing a silane's remaining ligands. So these numbers don't say whether a real film grows. No barrier in a layer has been checked against a measurement. Forty cases on layers were searched again, from another seed and with twice the effort. In r²SCAN+rVV10, 76 bound states moved by 0.06 eV on average (5% of the binding), and three were lower by 0.2 to 0.9 eV. 126 reactions' tops moved by 0.15 eV (13% of their mean distance from the gas's level): 12 were lower by 0.2 to 1.3 eV, and 14 higher by 0.2 to 1.0. So the fastest rate at 250 °C moved over a hundredfold on 17 of 75 faces. Both searches share their potentials and their rules for sites, and can miss the same path. These are calculated steps on ideal slabs, and no forecast of whether or where a film grows, even where the methods agree. A rule that we built on such steps called 22 of 50 published cases of selective deposition rightly (44%), where always saying “no selectivity” gets 25."], "members": [{"member": "amorphous SiO₂ with 4.1 OH per nm²", "note": "O–H* + TiI₄ → O–TiI₃* + HI.", "r²SCAN+rVV10": 1.96, "rev-vdW-DF2": 2.16, "optB88-vdW": 1.83, "HSE06-D3(BJ)": 1.62, "ωB97M-V": 1.71}, {"member": "methylated amorphous SiO₂ (a model of SiOCH), with 2.8 Si–CH₃ and 1.4 OH per nm²", "note": "O–H* + TiI₄ → O–TiI₃* + HI.", "r²SCAN+rVV10": 0.5, "rev-vdW-DF2": 0.56, "optB88-vdW": 0.27, "HSE06-D3(BJ)": 0.2, "ωB97M-V": 0.45}], "agreement": {"margin": 0.1, "all methods": {"on_each_member's_sign": {"agree": 2, "disagree": 0}, "on_each_pair's_order": {"agree": 1, "disagree": 0}}, "rev-vdW-DF2 against r²SCAN+rVV10": {"on_each_member's_sign": {"agree": 2, "disagree": 0}, "on_each_pair's_order": {"agree": 1, "disagree": 0}, "mean_difference": 0.13, "mean_absolute_difference_as_percent_of_the_mean_size": 10.6, "mean_absolute_difference_in_changes_between_members_as_percent_of_their_mean_size": 9.6}, "optB88-vdW against r²SCAN+rVV10": {"on_each_member's_sign": {"agree": 2, "disagree": 0}, "on_each_pair's_order": {"agree": 1, "disagree": 0}, "mean_difference": -0.18, "mean_absolute_difference_as_percent_of_the_mean_size": 14.6, "mean_absolute_difference_in_changes_between_members_as_percent_of_their_mean_size": 6.8}, "HSE06-D3(BJ) against r²SCAN+rVV10": {"on_each_member's_sign": {"agree": 2, "disagree": 0}, "on_each_pair's_order": {"agree": 1, "disagree": 0}, "mean_difference": -0.32, "mean_absolute_difference_as_percent_of_the_mean_size": 26.0, "mean_absolute_difference_in_changes_between_members_as_percent_of_their_mean_size": 2.7}, "ωB97M-V against r²SCAN+rVV10": {"on_each_member's_sign": {"agree": 2, "disagree": 0}, "on_each_pair's_order": {"agree": 1, "disagree": 0}, "mean_difference": -0.15, "mean_absolute_difference_as_percent_of_the_mean_size": 12.2, "mean_absolute_difference_in_changes_between_members_as_percent_of_their_mean_size": 13.7}}}, {"quantity": "the whole precursor's adsorption energy on the layer with one molecule missing, in eV", "methods_and_checks": ["Plane-wave PAW DFT on slabs in the DFT code. Learned potentials proposed the structures, r²SCAN+rVV10 converged them, and any other method is a single point on those. Energies have no zero-point terms. Each member has the fastest of its searched reactions, by transition-state theory at 250 °C and 10 Pa, so the sort can change along the series. A product can fall back until its by-product leaves, or until a further step uses it up, which is assumed to take a second. An H atom that splits off an arriving molecule on a metal is assumed not to return. The layer is one packing in a small periodic cell, on an ideal slab, and a missing molecule repeats in every cell. A real layer has a range of gaps, and boundaries and dirt, and can spread aside to make room. A co-reactant can also change it, as by hydrolysing a silane's remaining ligands. So these numbers don't say whether a real film grows. No barrier in a layer has been checked against a measurement. Forty cases on layers were searched again, from another seed and with twice the effort. In r²SCAN+rVV10, 76 bound states moved by 0.06 eV on average (5% of the binding), and three were lower by 0.2 to 0.9 eV. 126 reactions' tops moved by 0.15 eV (13% of their mean distance from the gas's level): 12 were lower by 0.2 to 1.3 eV, and 14 higher by 0.2 to 1.0. So the fastest rate at 250 °C moved over a hundredfold on 17 of 75 faces. Both searches share their potentials and their rules for sites, and can miss the same path. These are calculated steps on ideal slabs, and no forecast of whether or where a film grows, even where the methods agree. A rule that we built on such steps called 22 of 50 published cases of selective deposition rightly (44%), where always saying “no selectivity” gets 25."], "members": [{"member": "amorphous SiO₂ with 4.1 OH per nm²", "r²SCAN+rVV10": -0.56, "rev-vdW-DF2": -0.51, "optB88-vdW": -0.77, "HSE06-D3(BJ)": -0.82, "ωB97M-V": -0.66}]}, {"quantity": "the energy of the fastest reaction's top on the layer with one molecule missing, from the reactants, in eV", "methods_and_checks": ["Plane-wave PAW DFT on slabs in the DFT code. Learned potentials proposed the structures, r²SCAN+rVV10 converged them, and any other method is a single point on those. Energies have no zero-point terms. Each member has the fastest of its searched reactions, by transition-state theory at 250 °C and 10 Pa, so the sort can change along the series. A product can fall back until its by-product leaves, or until a further step uses it up, which is assumed to take a second. An H atom that splits off an arriving molecule on a metal is assumed not to return. The layer is one packing in a small periodic cell, on an ideal slab, and a missing molecule repeats in every cell. A real layer has a range of gaps, and boundaries and dirt, and can spread aside to make room. A co-reactant can also change it, as by hydrolysing a silane's remaining ligands. So these numbers don't say whether a real film grows. No barrier in a layer has been checked against a measurement. Forty cases on layers were searched again, from another seed and with twice the effort. In r²SCAN+rVV10, 76 bound states moved by 0.06 eV on average (5% of the binding), and three were lower by 0.2 to 0.9 eV. 126 reactions' tops moved by 0.15 eV (13% of their mean distance from the gas's level): 12 were lower by 0.2 to 1.3 eV, and 14 higher by 0.2 to 1.0. So the fastest rate at 250 °C moved over a hundredfold on 17 of 75 faces. Both searches share their potentials and their rules for sites, and can miss the same path. These are calculated steps on ideal slabs, and no forecast of whether or where a film grows, even where the methods agree. A rule that we built on such steps called 22 of 50 published cases of selective deposition rightly (44%), where always saying “no selectivity” gets 25."], "members": [{"member": "amorphous SiO₂ with 4.1 OH per nm²", "note": "O–H* + TiI₄ → O–TiI₃* + HI.", "r²SCAN+rVV10": 0.34, "rev-vdW-DF2": 0.49, "optB88-vdW": 0.16, "HSE06-D3(BJ)": 0.07, "ωB97M-V": 0.21}]}]}